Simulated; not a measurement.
{"formula": "Ra3Co2H12", "space_group": "P-3m1", "property": "orbital make-up of the electronic states", "method": {"name": "r²SCAN, with Löwdin's projections of the states", "program": "our DFT code", "known_error": "In our tests on 61 crystals, our DFT code and VASP agreed within 0.05 eV on a centre and 1 point on a share nine times in ten, but another choice of orbitals often changes a share by 10 to 60% of itself, and typically moves a centre by 0.1 eV, or by 0.3 for an early metal's d and 0.7 for a metal's p."}, "notes": ["Our DFT code projects the states on free atoms' orbitals, made orthogonal by Löwdin's method, and our own script averages over energy, so counts and shares are approximate.", "A shell's centre is the mean energy of the middle 80% of its filled states, over all its element's atoms, and its marks are the means around their 10% and 90% points. Its count includes its share of the bonds, so a formally empty shell has one too.", "Energies are from the valence-band top, and states are counted down to −12 eV. A shell may have gaps between its marks, so its centre is a mean and needn't be a level. Weight in a distant band can pull a mark far out, and the centre too.", "The shares of the highest filled and the lowest empty state are means over any states that are degenerate with them. Those within 0.3 eV can differ, since a flatter band nearby can outweigh that state.", "The rest of the states lies in shells that aren't named, such as most elements' outer s, or in no orbital, as between the atoms. Most metals' empty p shells aren't projected on, so their neighbours' counts and shares take in part of that weight.", "The empty d shell of Ra is projected on for the shares, and not for the counts.", "The d shell of Ra is wide enough to take in part of the neighbours' states, so its weight in the filled states can be too high.", "The values leave out spin–orbit coupling.", "The remaining notes are on the crystal's structure and ground state.", "Nearly all the compounds of Ra from which the hull is built are copies of like elements' compounds, so a missing competing phase is likelier than usual.", "The gap in r²SCAN is typically 20 to 30% too narrow, by our tests."], "values": {"filled_shells": {"Co 3d": {"electrons_per_atom": 8.0, "centre_eV": -0.65, "lower_mark_eV": -2.9, "upper_mark_eV": 0.0}, "H 1s": {"electrons_per_atom": 1.4, "centre_eV": -2.51, "lower_mark_eV": -5.7, "upper_mark_eV": -1.4}}, "shares_within_0.3_eV_of_the_valence_band_top_percent": {"Co 3d": 95, "Ra 6d": 2, "H 1s": 1, "the rest": 2}, "shares_within_0.3_eV_of_the_conduction_band_bottom_percent": {"Ra 6d": 49, "Co 3d": 36, "H 1s": 11, "the rest": 4}, "shares_of_the_highest_filled_state_percent": {"Co 3d": 97, "H 1s": 1, "the rest": 2}, "shares_of_the_lowest_empty_state_percent": {"Ra 6d": 51, "Co 3d": 38, "H 1s": 7, "the rest": 4}}, "structure": {"cell": {"a": 5.491, "c": 8.814}, "sites": [["Ra", "1a", 0, 0, 0], ["Ra", "2d", "1/3", "2/3", 0.3571], ["Co", "2d", "1/3", "2/3", 0.7621], ["H", "6i", 0.1973, 0.8027, 0.6627], ["H", "6i", 0.4616, 0.5384, 0.8667]], "relaxed_in": "r²SCAN", "starting_structure": "a guess, made by putting other elements into another crystal's structure, with its cell estimated from like compounds, by learned potentials and a fit to DFT's volumes"}, "ground_state": {"method": "r²SCAN", "program": "our DFT code", "energy_above_hull_meV_per_atom": 0, "magnetic_order": "none"}, "run_times": {"this_property": ["Our DFT code, r²SCAN single point with density of states, 2 runs (17 atoms, 108 k-points, 1,008-point k-mesh for the density of states): 16 to 18 s each on 16 vCPUs (Intel Xeon).", "Of these, the runs added for the analysis of the shells (methods run: r²SCAN) used 4.8 vCPU-minutes.", "Of these, the runs added for the analysis of the band edges (methods run: r²SCAN) used 4.3 vCPU-minutes.", "A calculation may also rest on runs that weren't added for it."]}}